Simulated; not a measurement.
{"formula": "KCuCm2Se4", "space_group": "Cmcm", "property": "Bader charges", "method": {"name": "r²SCAN+rVV10, with Bader's analysis of the density", "program": "our DFT code", "known_error": "In our tests on over 100 crystals, our DFT code's and VASP's mean charges of an element differed by 0.01 e in the median, and by about 0.3 e at most, in perchlorates, where our DFT code's match a calculation with all the electrons."}, "notes": ["Sites are numbered by element in the order of the structure's list, and are given only where an element's atoms differ by 0.05 e or more.", "A Bader charge is not an oxidation state: in a salt it's usually smaller, and in an alloy it also counts how the atoms share the space.", "Our own script averages the atoms' charges, and gives any maximum of the density on a bond between two like atoms of a non-metal or metalloid to those atoms.", "The values leave out spin–orbit coupling.", "The remaining notes are on the crystal's structure and ground state.", "Nearly all the compounds of Cm from which the hull is built are copies of like elements' compounds, so a missing competing phase is likelier than usual.", "The gap in r²SCAN+rVV10 is typically 20 to 30% too narrow, by our tests.", "r²SCAN+rVV10 can choose the wrong magnetic order, or give one to a crystal that really has none."], "values": {"mean_charges_e": {"K": 0.82, "Cu": 0.33, "Cm": 1.75, "Se": -1.16}, "charges_of_unlike_sites_e": {"Se1": -1.26, "Se2": -1.06, "Se3": -1.16}, "mean_basin_volumes_Å3": {"K": 20.7, "Cu": 14.7, "Cm": 20.3, "Se": 33.5}}, "structure": {"cell": {"a": 4.144, "b": 14.106, "c": 14.38}, "sites": [["K", "4c", 0, 0.1101, 0.25], ["Cu", "4c", 0, 0.8401, 0.25], ["Cm", "8f", 0, 0.3653, 0.0637], ["Se", "4a", 0, 0, 0], ["Se", "4c", 0, 0.4351, 0.25], ["Se", "8f", 0, 0.2666, 0.6154]], "relaxed_in": "r²SCAN+rVV10", "starting_structure": "a guess, made by putting other elements into another crystal's structure, with its cell estimated from like compounds, by learned potentials and a fit to DFT's volumes"}, "ground_state": {"method": "r²SCAN+rVV10", "program": "our DFT code", "energy_above_hull_meV_per_atom": 0, "magnetic_order": "antiferromagnetic"}, "run_times": {"this_property": ["Our DFT code, r²SCAN+rVV10 single point with Bader charges (16 atoms, 96 k-points, spin-polarised): 3.0 min on 16 vCPUs (Intel Xeon)."]}}